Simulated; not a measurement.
{"subject": "Diffusion of S in place of Al, with one Al vacancy, along the coincidence interface of Al3Sc(111) with N-terminated TiN(111)", "series": ["Vacancies, alone or with a guest, diffusing along the coincidence interface of Al3Sc(111) with N-terminated TiN(111), in which the moving element changes", "Diffusion of S in place of Al, with one Al vacancy, along interfaces of Al3Sc (L12), in which the liner or cap changes"], "method": "Plane-wave PAW r²SCAN, at a cutoff of 510 eV, with no spin–orbit coupling, zero-point energy, tunnelling or entropy. The periodic cell has 156 sites and one defect, 10.0 Å from its images. Its size is fixed, as are the atoms at its second interface, 13.0 Å away through the Al3Sc and 8.8 Å on the other side. The perfect crystal's cell has 108 sites, and meshes that are about as dense. A learned potential proposed the defect's forms and the hops between them, some of several atoms at once, from 4.5 Å into the Al3Sc, where heights are negative, to 1.0 Å beyond the interface. The guest wasn't tried on the sites of the TiN or inside that, where it may lie lower. An optimiser of ours then relaxed on r²SCAN's forces the forms that might be lowest, and the forms and saddles of the lowest routes, aiming at 0.03 eV/Å, on 4 k-points and with a Gaussian smearing of 0.25 eV. Those runs had no spin. It passed by those of the host's hops that the potential, corrected by the case's DFT results, put about 0.3 eV or more under their route's top. Hops in which atoms pass from site to site in a ring round the cell, or that take an antisite about half its width from the rest of the defect, were left out. Each relaxed hop was traced from end to end, in steps that move no atom by more than about 1 Å, so a short one may have no points but its ends and its top. No frequencies were calculated. Each energy is a single point on 27 k-points, with a search for lower electronic states, extrapolated from a smearing of 0.15 eV. There the program solves a few k-points and interpolates to the rest, and the search's trials take a coarser mesh. The other methods are such single points on r²SCAN's deciding structures, on 27 k-points, scaled to their own volume of Al3Sc: PBEsol (480 eV, lengths × 0.9961) and RPBE (480 eV, lengths × 1.0128). Lengths, charges and moments are r²SCAN's. A route is a chain of hops that carries S on without end, at least partly along the named direction, and its migration barrier is its highest point over that defect's lowest form. A guest and its vacancy or extra atom travel together, within about half the cell's width, so routes on which they part are left out. Of the host's atoms only Al was sent from site to site, so forms and routes with antisites weren't sought, though any that turned up count. They could raise or lower the barrier. Each migration barrier counts from the lowest state in its own cell, so where the interface binds the mover it can have a higher one than the crystal and still carry more.", "known_errors": "In random cases without a gap, a second search, twice as hard and on another potential, changed the easiest direction's value by 0.03 eV on average (2% of the mean value), and by over 0.1 eV in 4 of 32, and the other direction's by 0.02 eV on average (1% of the mean value), and by over 0.1 eV in 3 of 32. In tests, mostly of metals' grain boundaries, a new search in a cell of about twice the area changed the easiest direction's value by 0.15 eV on average (8% of the mean value), and by over 0.1 eV in 7 of 12, and the other direction's by 0.13 eV on average (6% of the mean value), and by over 0.1 eV in 3 of 11. One ordered boundary or interface at 0 K isn't a real one, which is more disordered and has many routes. ", "lab_check": "This sort missed its lab check, of activation energies along wires' interfaces. Differences between liners or caps were off by 0.39 eV, or 128% of their measured size. Real liners and caps are often amorphous, and ours are crystals.", "clean_interface": {"method": "r²SCAN", "surface_cells_of_wire_and_partner": [1, 4], "angle_between_their_shortest_lattice_vectors_deg": 0.0, "wire_strain_percent": 0, "partner_principal_strains_percent": [-3.4, -3.4], "wire_thickness_A": 13.0, "partner_thickness_A": 8.8, "wire_atoms_in_a_full_layer": 12, "wire_atoms_added_at_the_interface": 0, "wires_outer_layers": [{"atoms": 12, "spacing_from_the_partners_first_layer_A": 1.15}], "pairs_across_the_interface": {"Al-N": {"shortest_A": 1.98, "within_2.3_A": {"pairs_per_nm2": 31.1, "mean_A": 1.98}}, "Al-Ti": {"shortest_A": 2.95, "within_3.37_A": {"pairs_per_nm2": 31.1, "mean_A": 2.96}}, "Sc-N": {"shortest_A": 2.16, "within_2.89_A": {"pairs_per_nm2": 10.4, "mean_A": 2.16}}, "Sc-Ti": {"shortest_A": 3.1, "within_3.96_A": {"pairs_per_nm2": 10.4, "mean_A": 3.1}}}, "work_of_separation_J_m2": 4.72, "work_of_parting_one_layer_within_the_wire_J_m2": 2.67, "found_by": "learned potentials' searches over translations and the number of the wire's formula units, with the lowest forms relaxed in r²SCAN. The orientation and termination were chosen, and the interface was kept sharp."}, "in_the_perfect_crystal": [{"defect": "S in place of Al, with one Al vacancy", "searched": {"PET-MAD": {"starts": 32, "forms": 14, "paths": 42}, "r²SCAN": {"forms": 3, "paths": 3}}, "forms": [{"form": "A", "S": {"neighbours_A": {"Al": [2.57, 2.58, 2.66], "Sc": [2.76, 2.77, 2.85, 2.86]}, "next_atom_beyond_those_A": 3.38, "Voronoi_volume_A3": 18.8, "from_the_nearest_Al_site_A": 0.59, "Bader_charge_e": -1.63}, "emptiest_Al_site_before_it_was_emptied": {"neighbours_A": {"Sc": [2.89, 2.89, 2.89, 2.89], "Al": [2.89, 2.89, 2.89, 2.89, 2.89, 2.89, 2.89, 2.89]}, "next_atom_beyond_those_A": 4.09, "Voronoi_volume_A3": 17.1}, "nearest_atom_to_that_site_now_A": 2.48, "S_to_that_A": 2.48, "over_the_lowest_form_eV": {"r²SCAN": 0.0}}, {"form": "B", "S": {"neighbours_A": {"Al": [2.64, 2.64, 2.64, 2.65], "Sc": [2.78, 2.78, 2.83, 2.83]}, "next_atom_beyond_those_A": 3.35, "Voronoi_volume_A3": 16.9, "from_the_nearest_Al_site_A": 0.52, "Bader_charge_e": -1.7}, "emptiest_Al_site_before_it_was_emptied": {"neighbours_A": {"Sc": [2.89, 2.89, 2.89, 2.89], "Al": [2.89, 2.89, 2.89, 2.89, 2.89, 2.89, 2.89, 2.89]}, "next_atom_beyond_those_A": 4.09, "Voronoi_volume_A3": 17.1}, "nearest_atom_to_that_site_now_A": 2.85, "S_to_that_A": 4.1, "over_the_lowest_form_eV": {"r²SCAN": 0.63}}], "main_hops": [{"hop": 1, "between_forms": ["A", "A"], "atoms_that_move_A": [["S", 2.0]], "S_at_the_top": {"neighbours_A": {"Al": [2.42, 2.43], "Sc": [2.55, 2.56]}, "next_atom_beyond_those_A": 3.06, "Voronoi_volume_A3": 20.6, "Bader_charge_e": -1.56}, "top_over_its_two_ends_eV": {"r²SCAN": [0.39, 0.39]}, "top_over_the_lowest_form_eV": {"r²SCAN": 0.39}}, {"hop": 2, "between_forms": ["A", "B"], "atoms_that_move_A": [["Al", 2.94]], "Al_at_the_top": {"neighbours_A": {"Al": [2.51, 2.51, 2.78, 2.88], "Sc": [2.82, 2.82]}, "next_atom_beyond_those_A": 3.49, "Voronoi_volume_A3": 21.2, "Bader_charge_e": -0.81}, "top_over_its_two_ends_eV": {"r²SCAN": [1.4, 0.77]}, "top_over_the_lowest_form_eV": {"r²SCAN": 1.4}}], "lowest_route_in_any_direction": {"hops_in_a_repeat": 7, "repeat_A": 4.09, "highest_hop": 2, "migration_barrier_eV": {"r²SCAN": 1.4, "PBEsol": 1.35, "RPBE": 1.23}}}], "at_the_interface": [{"defect": "S in place of Al, with one Al vacancy", "searched": {"PET-MAD": {"starts": 84, "forms": 54, "paths": 313}, "r²SCAN": {"forms": 11, "paths": 9, "further_tops_looked_at": 26}}, "forms": [{"form": "A", "S": {"height_A": -2.52, "neighbours_A": {"Al": [2.58, 2.63, 2.66], "Sc": [2.63, 2.75, 2.93, 2.95]}, "next_atom_beyond_those_A": 3.39, "Voronoi_volume_A3": 18.6, "from_the_nearest_Al_site_A": 0.63}, "emptiest_Al_site_before_it_was_emptied": {"height_A": -0.53, "neighbours_A": {"N": [1.98, 1.98, 1.99]}, "next_atom_beyond_those_A": 2.8, "Voronoi_volume_A3": 12.6}, "nearest_atom_to_that_site_now_A": 2.07, "S_to_that_A": 2.47, "over_the_lowest_form_eV": {"r²SCAN": 0.0}}, {"form": "B", "S": {"height_A": -2.53, "neighbours_A": {"Al": [2.58, 2.63, 2.67], "Sc": [2.63, 2.75, 2.93, 2.95]}, "next_atom_beyond_those_A": 3.4, "Voronoi_volume_A3": 18.7, "from_the_nearest_Al_site_A": 0.62}, "emptiest_Al_site_before_it_was_emptied": {"height_A": -0.53, "neighbours_A": {"N": [1.98, 1.98, 1.99]}, "next_atom_beyond_those_A": 2.8, "Voronoi_volume_A3": 12.6}, "nearest_atom_to_that_site_now_A": 2.06, "S_to_that_A": 2.47, "over_the_lowest_form_eV": {"r²SCAN": 0.0}}, {"form": "C", "S": {"height_A": -2.51, "neighbours_A": {"Al": [2.56, 2.62, 2.66], "Sc": [2.63, 2.75, 2.94, 2.97]}, "next_atom_beyond_those_A": 3.38, "Voronoi_volume_A3": 18.6, "from_the_nearest_Al_site_A": 0.65}, "emptiest_Al_site_before_it_was_emptied": {"height_A": -0.53, "neighbours_A": {"N": [1.98, 1.98, 1.99]}, "next_atom_beyond_those_A": 2.8, "Voronoi_volume_A3": 12.6}, "nearest_atom_to_that_site_now_A": 2.07, "S_to_that_A": 2.45, "over_the_lowest_form_eV": {"r²SCAN": 0.01}}, {"form": "D", "S": {"height_A": -2.54, "neighbours_A": {"Sc": [2.5, 2.72, 2.85, 3.13], "Al": [2.66, 2.67, 2.96, 3.04, 3.13]}, "next_atom_beyond_those_A": 3.37, "Voronoi_volume_A3": 18.6, "from_the_nearest_Al_site_A": 0.45}, "emptiest_Al_site_before_it_was_emptied": {"height_A": -2.99, "neighbours_A": {"Sc": [2.83, 2.88, 2.89, 2.89], "Al": [2.87, 2.87, 2.9, 2.9, 2.91, 2.91, 2.99, 2.99]}, "next_atom_beyond_those_A": 3.83, "Voronoi_volume_A3": 17.3}, "nearest_atom_to_that_site_now_A": 2.77, "S_to_that_A": 2.95, "over_the_lowest_form_eV": {"r²SCAN": 0.45}}, {"form": "E", "S": {"height_A": -2.52, "neighbours_A": {"Sc": [2.49, 2.72, 2.87, 3.16], "Al": [2.64, 2.66, 2.96, 3.03, 3.14]}, "next_atom_beyond_those_A": 3.37, "Voronoi_volume_A3": 18.6, "from_the_nearest_Al_site_A": 0.47}, "emptiest_Al_site_before_it_was_emptied": {"height_A": -2.99, "neighbours_A": {"Sc": [2.83, 2.88, 2.89, 2.89], "Al": [2.87, 2.87, 2.9, 2.9, 2.91, 2.91, 2.99, 2.99]}, "next_atom_beyond_those_A": 3.83, "Voronoi_volume_A3": 17.3}, "nearest_atom_to_that_site_now_A": 2.77, "S_to_that_A": 2.95, "over_the_lowest_form_eV": {"r²SCAN": 0.46}}, {"form": "F", "S": {"height_A": -2.42, "neighbours_A": {"Al": [2.44, 2.58, 2.77], "Sc": [2.62, 2.74, 2.97, 3.01]}, "next_atom_beyond_those_A": 3.18, "Voronoi_volume_A3": 19.1, "from_the_nearest_Al_site_A": 0.69}, "emptiest_Al_site_before_it_was_emptied": {"height_A": -2.99, "neighbours_A": {"Sc": [2.83, 2.88, 2.89, 2.89], "Al": [2.87, 2.87, 2.9, 2.9, 2.91, 2.91, 2.99, 2.99]}, "next_atom_beyond_those_A": 3.83, "Voronoi_volume_A3": 17.3}, "nearest_atom_to_that_site_now_A": 2.56, "S_to_that_A": 2.56, "over_the_lowest_form_eV": {"r²SCAN": 0.46}}, {"form": "G", "S": {"height_A": -2.44, "neighbours_A": {"Al": [2.54, 2.56], "Sc": [2.54]}, "next_atom_beyond_those_A": 2.82, "Voronoi_volume_A3": 17.3, "from_the_nearest_Al_site_A": 0.59}, "emptiest_Al_site_before_it_was_emptied": {"height_A": -2.99, "neighbours_A": {"Sc": [2.83, 2.88, 2.89, 2.89], "Al": [2.87, 2.87, 2.9, 2.9, 2.91, 2.91, 2.99, 2.99]}, "next_atom_beyond_those_A": 3.83, "Voronoi_volume_A3": 17.3}, "nearest_atom_to_that_site_now_A": 2.73, "S_to_that_A": 4.94, "over_the_lowest_form_eV": {"r²SCAN": 0.93}}], "main_hops": [{"hop": 1, "between_forms": ["D", "E"], "atoms_that_move_A": [["S", 2.93]], "S_at_the_top": {"height_A": -3.23, "neighbours_A": {"Al": [2.42, 2.48, 3.02, 3.03], "Sc": [2.5, 2.55]}, "next_atom_beyond_those_A": 3.64, "Voronoi_volume_A3": 20.7}, "top_over_its_two_ends_eV": {"r²SCAN": [0.56, 0.55]}, "top_over_the_lowest_form_eV": {"r²SCAN": 1.01}}, {"hop": 2, "between_forms": ["F", "one that isn't listed"], "atoms_that_move_A": [["Al", 2.85]], "Al_at_the_top": {"height_A": -3.36, "neighbours_A": {"Al": [2.51, 2.53, 2.88, 2.91], "Sc": [2.76, 2.78]}, "next_atom_beyond_those_A": 3.57, "Voronoi_volume_A3": 21.4}, "top_over_the_lowest_form_eV": {"r²SCAN": 1.56}}, {"hop": 3, "between_forms": ["one that isn't listed", "one that isn't listed"], "atoms_that_move_A": [["Al", 2.87]], "Al_at_the_top": {"height_A": -3.35, "neighbours_A": {"Al": [2.53, 2.54, 2.83, 2.88], "Sc": [2.77, 2.82]}, "next_atom_beyond_those_A": 3.5, "Voronoi_volume_A3": 21.5}, "top_over_the_lowest_form_eV": {"r²SCAN": 1.58}}, {"hop": 4, "between_forms": ["F", "G"], "atoms_that_move_A": [["Al", 2.87]], "Al_at_the_top": {"height_A": -3.35, "neighbours_A": {"Al": [2.54, 2.54, 2.83, 2.88], "Sc": [2.77, 2.82]}, "next_atom_beyond_those_A": 3.5, "Voronoi_volume_A3": 21.5}, "top_over_its_two_ends_eV": {"r²SCAN": [1.13, 0.66]}, "top_over_the_lowest_form_eV": {"r²SCAN": 1.59}}], "lowest_route_along_[10-1]": {"hops_in_a_repeat": 16, "repeat_A": {"[10-1]": 2.89, "[-12-1]": 5.0}, "highest_hop": 4, "migration_barrier_eV": {"r²SCAN": 1.59, "PBEsol": 1.4, "RPBE": 1.48}}, "lowest_route_along_[-12-1]": {"hops_in_a_repeat": 16, "repeat_A": {"[10-1]": 2.89, "[-12-1]": 5.0}, "highest_hop": 4, "migration_barrier_eV": {"r²SCAN": 1.59, "PBEsol": 1.4, "RPBE": 1.48}}}], "result": {"in the perfect crystal": {"migration_barrier_eV": {"r²SCAN": 1.4, "PBEsol": 1.35, "RPBE": 1.23}}, "along [10-1]": {"migration_barrier_eV": {"r²SCAN": 1.59, "PBEsol": 1.4, "RPBE": 1.48}}, "along [-12-1]": {"migration_barrier_eV": {"r²SCAN": 1.59, "PBEsol": 1.4, "RPBE": 1.48}}, "segregation_energy_eV_negative_if_bound": {"r²SCAN": -0.8, "PBEsol": -0.53, "RPBE": -0.73}, "easiest_top_over_the_lowest_state_in_the_perfect_crystal_eV": {"r²SCAN": 0.79, "PBEsol": 0.86, "RPBE": 0.75}, "easiest_direction_less_the_perfect_crystal_eV": {"r²SCAN": 0.18, "PBEsol": 0.05, "RPBE": 0.25}, "agreement": "In r²SCAN and RPBE the migration barrier is higher along the interface. In PBEsol the difference is within 0.05 eV of zero. They span 0.20 eV, or 80% of the largest.", "with_the_segregation_energy_counted": {"about": "That difference plus the segregation energy is the change in the activation energy of the flux that this defect carries, while it's dilute and in equilibrium with the perfect crystal. A strongly bound one soon fills its sites, and then gains less. Another defect may carry more.", "easiest_direction_less_the_perfect_crystal_eV": {"r²SCAN": -0.62, "PBEsol": -0.49, "RPBE": -0.48}, "agreement": "The methods agree on the sign. In r²SCAN, PBEsol and RPBE that flux has a lower activation energy along the interface. They span 0.14 eV, or 23% of the largest."}, "log10_rates": {"about": "The common logarithm of (kT/h) exp(−E/kT), per second, with that migration barrier as E. The prefactor is assumed, and entropies and correlation are left out, so it may be off by a few powers of ten. It's for a defect that is already there.", "at_100_C": {"easiest direction": {"r²SCAN": -8.6, "PBEsol": -6.0, "RPBE": -7.1, "spread": 2.6}, "perfect crystal": {"r²SCAN": -6.0, "PBEsol": -5.3, "RPBE": -3.7, "spread": 2.3}}, "at_400_C": {"easiest direction": {"r²SCAN": 1.2, "PBEsol": 2.7, "RPBE": 2.1, "spread": 1.5}, "perfect crystal": {"r²SCAN": 2.7, "PBEsol": 3.0, "RPBE": 3.9, "spread": 1.2}}}}, "structures": {"of": "S in place of Al, with one Al vacancy, at the interface, relaxed in r²SCAN", "cell_A": [[8.6688, 5.0049, 0.0], [-8.6688, 5.0049, 0.0], [2.8896, -1.6683, 21.8474]], "interface_at_z_A": 10.92, "symbols": "Sc Ti Ti Ti Ti N N N N Sc Ti Ti Ti Ti N N N N Sc Ti Ti Ti Ti N N N N Al Al Al Al Al Al Al Al Al Sc Sc Sc Sc Sc N N N N Ti Ti Ti Ti N N N N Ti Ti Ti Ti N N N N Sc Sc Sc Sc Sc N N N N Ti Ti Ti Ti N N N N Ti Ti Ti Ti N N N N Sc Sc Sc Sc Sc N N N N Ti Ti Ti Ti N N N N Ti Ti Ti Ti N N N N Al Al Al Al Al Al Al Al Al Al Al Al Al Al Al Al Al Al Al Al Al Al Al Al Al Al Al Al Al Al Al Al Al Al Al Al Al Al Al Al Al Al Al S", "lowest_form_A": [[4.33, 0.84, 20.41], [7.22, -0.83, 17.76], [2.89, 1.67, 17.79], [4.33, -0.82, 17.79], [5.76, 1.67, 17.79], [5.8, -0.01, 19.09], [1.44, 2.51, 19.23], [2.85, -0.01, 19.09], [4.33, 2.54, 19.09], [1.44, 5.84, 20.41], [4.33, 4.18, 17.76], [0.0, 6.68, 17.79], [1.44, 4.18, 17.79], [2.88, 6.68, 17.79], [2.91, 4.99, 19.09], [-1.45, 7.51, 19.23], [-0.04, 4.99, 19.09], [1.44, 7.55, 19.09], [7.22, 5.84, 20.41], [10.11, 4.18, 17.76], [5.78, 6.68, 17.79], [7.22, 4.18, 17.79], [8.65, 6.68, 17.79], [8.69, 4.99, 19.09], [4.33, 7.51, 19.23], [5.74, 4.99, 19.09], [7.22, 7.55, 19.09], [-0.05, 3.37, 20.22], [1.44, 0.79, 20.22], [2.93, 3.37, 20.22], [-2.94, 8.37, 20.22], [-1.45, 5.79, 20.22], [0.04, 8.37, 20.22], [2.84, 8.37, 20.22], [4.33, 5.79, 20.22], [5.82, 8.37, 20.22], [4.29, 0.86, 0.82], [-1.52, 4.21, 3.18], [1.32, 2.56, 5.69], [4.27, 0.89, 7.95], [-1.27, 4.18, 10.17], [2.94, -0.01, 11.54], [4.33, 2.47, 11.53], [5.78, 0.01, 11.49], [1.46, 2.4, 11.52], [4.33, 0.84, 12.86], [0.05, 3.36, 12.76], [1.46, 0.8, 12.86], [2.86, 3.36, 12.77], [2.89, 1.67, 14.06], [7.24, -0.83, 14.04], [5.78, 1.68, 14.07], [4.34, -0.84, 14.06], [4.34, 2.5, 15.31], [2.89, -0.01, 15.32], [1.45, 2.5, 15.3], [5.77, 0.01, 15.31], [2.88, 3.34, 16.55], [1.44, 0.84, 16.55], [0.01, 3.34, 16.55], [4.33, 0.84, 16.57], [1.4, 5.86, 0.82], [-4.39, 9.21, 3.2], [-1.5, 7.56, 5.58], [1.3, 5.77, 7.96], [-4.42, 9.2, 10.27], [-0.02, 5.07, 11.6], [1.45, 7.46, 11.54], [2.92, 5.08, 11.6], [-1.46, 7.52, 11.38], [1.46, 5.8, 12.83], [-2.9, 8.35, 12.83], [-1.46, 5.84, 12.84], [0.01, 8.34, 12.84], [-0.01, 6.67, 14.07], [4.33, 4.17, 14.05], [2.9, 6.67, 14.07], [1.45, 4.16, 14.06], [1.45, 7.51, 15.31], [-0.0, 5.01, 15.3], [-1.46, 7.51, 15.32], [2.89, 5.01, 15.31], [-0.01, 8.34, 16.56], [-1.45, 5.85, 16.55], [-2.89, 8.35, 16.56], [1.44, 5.84, 16.57], [7.18, 5.86, 0.82], [1.38, 9.21, 3.2], [4.25, 7.53, 5.59], [7.22, 5.97, 7.94], [1.44, 9.15, 10.22], [5.81, 5.04, 11.51], [7.27, 7.48, 11.5], [8.64, 4.99, 11.56], [4.36, 7.52, 11.38], [7.24, 5.85, 12.86], [2.9, 8.34, 12.84], [4.36, 5.85, 12.85], [5.81, 8.35, 12.82], [5.79, 6.69, 14.07], [10.12, 4.15, 14.07], [8.68, 6.68, 14.06], [7.23, 4.17, 14.07], [7.22, 7.51, 15.31], [5.79, 5.01, 15.31], [4.35, 7.51, 15.31], [8.67, 5.0, 15.32], [5.77, 8.35, 16.56], [4.33, 5.85, 16.55], [2.9, 8.34, 16.56], [7.22, 5.85, 16.57], [-0.05, 3.36, 0.84], [1.4, 0.85, 0.85], [2.86, 3.37, 0.85], [2.82, 1.71, 3.23], [1.38, 4.2, 3.23], [-0.05, 1.71, 3.22], [5.69, 0.05, 5.56], [4.26, 2.53, 5.56], [2.82, 0.05, 5.56], [1.46, 0.8, 8.0], [2.94, 3.34, 7.91], [2.88, 1.64, 10.44], [4.36, -0.78, 10.4], [5.72, 1.64, 10.4], [-2.94, 8.37, 0.84], [-1.48, 5.85, 0.84], [-0.03, 8.38, 0.84], [-0.05, 6.7, 3.22], [-1.5, 9.22, 3.22], [-2.96, 6.71, 3.21], [2.78, 5.03, 5.58], [1.37, 7.54, 5.58], [-0.09, 5.08, 5.53], [-2.88, 8.39, 7.96], [-1.56, 5.95, 7.92], [-0.07, 8.37, 7.95], [0.03, 6.64, 10.46], [2.85, 6.62, 10.44], [2.84, 8.37, 0.84], [4.29, 5.85, 0.84], [5.75, 8.37, 0.84], [5.72, 6.7, 3.22], [4.27, 9.22, 3.21], [2.82, 6.7, 3.21], [8.6, 5.07, 5.59], [7.11, 7.56, 5.53], [5.7, 5.04, 5.59], [2.86, 8.33, 7.95], [4.25, 5.87, 7.97], [5.65, 8.39, 7.94], [5.85, 6.67, 10.4], [7.22, 4.23, 10.4], [8.73, 6.62, 10.46], [0.41, 3.21, 8.4]], "top_of_the_easiest_route_A": [[4.33, 0.84, 20.41], [7.22, -0.83, 17.76], [2.89, 1.67, 17.79], [4.33, -0.82, 17.79], [5.76, 1.67, 17.79], [5.8, -0.01, 19.09], [1.44, 2.51, 19.23], [2.85, -0.01, 19.09], [4.33, 2.54, 19.09], [1.44, 5.84, 20.41], [4.33, 4.18, 17.76], [0.0, 6.68, 17.79], [1.44, 4.18, 17.79], [2.88, 6.68, 17.79], [2.91, 4.99, 19.09], [-1.45, 7.51, 19.23], [-0.04, 4.99, 19.09], [1.44, 7.55, 19.09], [7.22, 5.84, 20.41], [10.11, 4.18, 17.76], [5.78, 6.68, 17.79], [7.22, 4.18, 17.79], [8.65, 6.68, 17.79], [8.69, 4.99, 19.09], [4.33, 7.51, 19.23], [5.74, 4.99, 19.09], [7.22, 7.55, 19.09], [-0.05, 3.37, 20.22], [1.44, 0.79, 20.22], [2.93, 3.37, 20.22], [-2.94, 8.37, 20.22], [-1.45, 5.79, 20.22], [0.04, 8.37, 20.22], [2.84, 8.37, 20.22], [4.33, 5.79, 20.22], [5.82, 8.37, 20.22], [4.32, 0.8, 0.82], [-1.47, 4.11, 3.15], [1.38, 2.37, 5.78], [4.26, 0.75, 7.94], [-1.45, 4.22, 10.26], [2.9, 0.07, 11.5], [4.34, 2.5, 11.56], [5.73, 0.04, 11.54], [1.43, 2.54, 11.39], [4.33, 0.86, 12.87], [-0.01, 3.37, 12.85], [1.44, 0.85, 12.82], [2.9, 3.38, 12.84], [2.88, 1.69, 14.07], [7.22, -0.81, 14.06], [5.78, 1.7, 14.07], [4.33, -0.82, 14.07], [4.33, 2.52, 15.32], [2.88, 0.02, 15.31], [1.44, 2.52, 15.31], [5.77, 0.02, 15.31], [2.88, 3.35, 16.55], [1.44, 0.85, 16.56], [-0.0, 3.35, 16.56], [4.33, 0.85, 16.57], [1.43, 5.8, 0.82], [-4.36, 9.11, 3.21], [-1.49, 7.45, 5.57], [1.34, 5.72, 7.94], [-4.31, 9.2, 10.23], [0.02, 5.05, 11.55], [1.44, 7.5, 11.5], [2.86, 5.06, 11.52], [-1.44, 7.54, 11.4], [1.44, 5.87, 12.86], [-2.89, 8.37, 12.84], [-1.45, 5.86, 12.84], [0.01, 8.37, 12.82], [-0.01, 6.7, 14.07], [4.33, 4.2, 14.06], [2.89, 6.7, 14.06], [1.44, 4.19, 14.07], [1.44, 7.53, 15.31], [-0.0, 5.02, 15.31], [-1.45, 7.52, 15.31], [2.88, 5.03, 15.31], [-0.01, 8.35, 16.56], [-1.45, 5.86, 16.56], [-2.89, 8.35, 16.56], [1.44, 5.85, 16.57], [7.21, 5.8, 0.82], [1.44, 9.09, 3.17], [4.34, 7.42, 5.56], [7.34, 5.78, 7.92], [1.44, 9.2, 10.15], [5.82, 5.05, 11.53], [7.21, 7.51, 11.54], [8.65, 5.06, 11.5], [4.34, 7.54, 11.37], [7.22, 5.87, 12.86], [2.88, 8.37, 12.82], [4.34, 5.86, 12.83], [5.78, 8.37, 12.84], [5.77, 6.7, 14.07], [10.11, 4.19, 14.05], [8.67, 6.7, 14.07], [7.22, 4.19, 14.06], [7.22, 7.52, 15.31], [5.77, 5.02, 15.31], [4.33, 7.53, 15.31], [8.67, 5.02, 15.31], [5.77, 8.35, 16.56], [4.33, 5.86, 16.55], [2.89, 8.35, 16.55], [7.22, 5.85, 16.57], [-0.02, 3.3, 0.84], [1.44, 0.78, 0.83], [2.88, 3.3, 0.86], [2.86, 1.6, 3.24], [1.42, 4.09, 3.24], [0.03, 1.61, 3.19], [5.76, -0.06, 5.54], [4.27, 2.39, 5.59], [2.88, -0.12, 5.56], [2.96, 3.4, 7.99], [2.95, 1.73, 10.43], [4.3, -0.75, 10.41], [5.73, 1.67, 10.4], [-2.92, 8.31, 0.84], [-1.46, 5.8, 0.83], [-0.0, 8.31, 0.84], [-0.02, 6.6, 3.19], [-1.46, 9.13, 3.22], [-2.92, 6.61, 3.2], [2.82, 4.91, 5.58], [1.43, 7.38, 5.54], [-0.02, 4.93, 5.51], [-2.92, 8.33, 7.94], [-1.52, 6.05, 8.07], [0.0, 8.24, 7.89], [0.04, 6.67, 10.41], [1.46, 4.25, 10.42], [2.86, 6.67, 10.39], [2.86, 8.3, 0.83], [4.31, 5.78, 0.82], [5.78, 8.31, 0.83], [5.74, 6.6, 3.17], [4.31, 9.13, 3.22], [2.86, 6.59, 3.2], [8.66, 4.87, 5.52], [7.21, 7.26, 5.39], [5.74, 4.92, 5.6], [2.95, 8.16, 7.92], [4.36, 5.88, 7.96], [7.27, 8.57, 7.57], [5.83, 6.65, 10.37], [7.23, 4.23, 10.38], [8.59, 6.7, 10.43], [1.38, 1.18, 8.5]]}, "run_times": ["search for forms and paths on the learned potential PET-MAD (155 atoms): 1,348 s on 16 vCPUs (Intel Xeon).", "r²SCAN relaxations of forms, paths and saddles in the DFT code, 9 runs (155 atoms): 12 to 145 s each on one H100.", "force constants on the learned potential PET-MAD, from which DFT's optimiser starts, 5 runs (155 atoms): 64 to 222 s each on 8 vCPUs (AMD EPYC, Intel Xeon).", "search for forms and paths on the learned potential PET-MAD, 10 runs (107 to 155 atoms): 2 to 940 s each on 8 vCPUs (AMD EPYC, Intel Xeon).", "r²SCAN single point, with a search for lower electronic states, in the DFT code, 11 runs (155 atoms): 37 to 56 s each on one H100.", "PBEsol stresses of the perfect crystal, for its lattice, in the DFT code (4 atoms): 5 s on 16 vCPUs (AMD EPYC).", "PBEsol single point, with a search for lower electronic states, in the DFT code, 4 runs (155 atoms): 21 to 33 s each on one H100.", "RPBE stresses of the perfect crystal, for its lattice, in the DFT code (4 atoms): 5 s on 16 vCPUs (AMD EPYC).", "RPBE single point, with a search for lower electronic states, in the DFT code, 4 runs (155 atoms): 21 to 31 s each on one H100.", "r²SCAN single point, with a search for lower electronic states, in the DFT code (156 atoms): 31 s on one H200.", "PBEsol single point, with a search for lower electronic states, in the DFT code (156 atoms): 17 s on one H200.", "RPBE single point, with a search for lower electronic states, in the DFT code (156 atoms): 18 s on one H200.", "r²SCAN relaxations of forms, paths and saddles in the DFT code, 6 runs (107 atoms): 218 to 729 s each on 8 vCPUs (AMD EPYC, Intel Xeon).", "r²SCAN single point, with a search for lower electronic states, in the DFT code, 5 runs (107 to 108 atoms): 394 to 781 s each on 8 vCPUs (AMD EPYC, Intel Xeon).", "PBEsol single point, with a search for lower electronic states, in the DFT code, 3 runs (107 to 108 atoms): 115 to 328 s each on 8 vCPUs (AMD EPYC, Intel Xeon).", "RPBE single point, with a search for lower electronic states, in the DFT code, 3 runs (107 to 108 atoms): 113 to 156 s each on 8 vCPUs (AMD EPYC, Intel Xeon)."]}